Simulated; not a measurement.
{"material": "I4₁md NbP(001) on I4/m Ga₂Te₅(101)", "family": "metals on semiconductors and insulators", "design": {"substrate": "Ga2Te5", "film": "NbP", "fit": 1}, "method": "One abrupt interface between two stoichiometric slabs in vacuum, at 0 K, with the film strained to the substrate. The bulk runs that line the slabs up are on that build too, but HSE06's edges are from an earlier one, and keep the places that they have there against the middle of r²SCAN+rVV10's gap. Indices are on the axes of each space group's standard setting. Each crystal was relaxed beforehand in r²SCAN+rVV10 in VASP. The learned potential PET-MAD ranked its faces and endings, and with D3 chose the arrangement, and but for magnetic metals and some other magnets set the film's thinning and inner displacements and each slab's far face, which DFT holds as they are. On earlier builds of our DFT code (PAW, 480 eV, dipole correction), r²SCAN+rVV10 first relaxed up to 6 Å on each side of the interface, and the same atoms of each slab alone, for up to three pairs of endings. The reported pair is the one that then had the highest work of separation less the cost of its two cuts, which is the potential's less what the bare slabs gain in DFT. The (001) of NbP is cut with its metal outermost. Wherever its bare slab's outer plane isn't yet wholly of P, the method starts that slab again with its outer bilayer slid and turned over, so that each Nb lies over an atom of P in the next bilayer, and each P over one of Nb. The film is then joined to the substrate again. PET-MAD, with D3, tries 48 placings of the two relaxed slabs as rigid bodies, and r²SCAN+rVV10 relaxes the best. That cell ends 1.45 J/m² above the first, so the first is reported. In the reported joined cell, NbP's outer plane is still wholly of Nb. The other bare slab is the search's own, and may not be its lowest. Band edges are those of the unstrained bulk crystals in HSE06, plus any spin–orbit shift, lined up by the atoms' potentials in each slab's middle, and followed to the interface along any field there. The spin–orbit shifts of Ga₂Te₅ are HSE06's own, on that build. They're how far the whole zone's edges move, against the mean potential, when the coupling is turned on.", "check_against_measurements": {"summary": "The barriers were compared with published measurements on 249 pairs, whatever face was measured and with a pair's two barriers related by its measured gap, and were 0.45 eV off for electrons and 0.53 for holes (root mean square), with the largest misses on wide gaps. Their differences between two substrates under one metal beat predicting none, though for electrons only narrowly without the gaps of over 5 eV, but those between two metals on one substrate didn't: they were 0.44 eV off against 0.38, though 70% of those measured at 0.2 eV or more had the right sign. The works were compared with those of 62 pairs, mostly from liquid drops on ceramics or glass and then raised by 28% (the median by which the solid metals' calculated surface energies exceed their liquids' measured surface tensions), and were 0.76 J/m² too high on average, most of all on nitrides, SiC and diamond, and their differences were worse than predicting none (1.04 against 0.54 J/m²). The dipole is unchecked. Where two metals' barriers were calculated to differ by 0.65 eV or more, the measured difference was typically a third of that, so a ranking of metals is the calculation's, and may not hold in real contacts. The 25 electron barriers that were calculated at 0.6 eV or less, with 1.5 eV or more for holes, were 0.5 eV too low on average. About a fifth of the library was added after this comparison: most of its magnets, ordered alloys and semimetals, every crystal of over 24 atoms, and those with Pr, Nd or a noble gas. Eleven electron barriers with those metals, seven of them Cr's, were then 0.77 eV off, or 0.43 without Cr on BN, which was 2.2 eV too low. Three more were stopped unfinished.", "properties": {"electron barrier": {"bar": "missed, with an error in a change of substrate of 0.63 eV, against a bar of 0.40 and 1.31 for predicting no change", "least_change_taken_as_resolved": "0.65 eV"}, "hole barrier": {"bar": "missed, with an error in a change of substrate of 0.80 eV, against a bar of 0.40 and 1.71 for predicting no change", "least_change_taken_as_resolved": "0.8 eV"}}, "failed": {"a barrier's change between two metals on one substrate": "an error of 0.44 eV, against a bar of 0.40 and 0.38 for predicting no change", "work of separation": "an error in a change of 1.04 J/m², against a bar of 0.45 and 0.54 for predicting no change"}}, "known_limit": "Against measurements of liquid metals on crystals with a gap, this method's works of separation did worse than predicting no change. They are those of ideal, clean faces, and can be many times the measured ones, above all on diamond, SiC and nitrides.", "warnings": ["Nothing tests how far the two crystals would react in time, or whether this interface could be grown. Other faces, endings or oxygen contents can give very different values."], "caution": "Some of these results are doubtful; see the notes after them.", "substrate": {"formula": "Ga2Te5", "space_group": "I4/m", "lattice_lengths_A": [8.016, 8.016, 6.861], "face": "(101)", "cells_in_the_ending": 1, "outer_planes_before_relaxing": "Te, Ga at 0.4 Å, Te at 0.8 Å, Te at 1.7 Å", "on_the_relaxed_bare_face": "each element's outermost atom lies at a depth of 0.0 Å for Te and 1.5 Å for Ga", "hse06_gap_eV": 1.44, "r2scan_rvv10_gap_without_spin_orbit_coupling_eV": 1.23, "spin_orbit_coupling_included": true, "bare_ionisation_energy_eV": 5.43, "bare_electron_affinity_eV": 3.99}, "film": {"formula": "NbP", "space_group": "I4_1md", "lattice_lengths_A": [3.334, 3.334, 11.399], "face": "(001)", "cells_in_the_ending": 1, "outer_planes_before_relaxing": "Nb, P at 0.9 Å, Nb at 2.8 Å", "on_the_relaxed_bare_face": "each element's outermost atom lies at a depth of 0.0 Å for P and 0.9 Å for Nb", "note": "The lattice lengths are the unstrained crystal's, and the bare levels the strained film's.", "bare_work_function_eV": 4.62}, "fit": "8 cells of NbP(001) on 2 of Ga₂Te₅(101), with [100] along [1-1-1], in 84.6 Å² and 150 atoms; the film is strained by −0.4% and −4.5% in the plane and +2.4% along its normal", "values": {"electron_barrier_eV": 1.08, "hole_barrier_eV": 0.35, "work_of_separation_J_per_m2": 1.79, "shortest_distance_across_A": 2.75, "interface_dipole_eV": -0.46}, "standard_errors": {}, "definitions": {"electron_barrier_eV": "The substrate's conduction edge less the Fermi level.", "hole_barrier_eV": "The Fermi level less the substrate's valence edge.", "work_of_separation_J_per_m2": "The energy to part the interface into two relaxed slabs, with the film still strained.", "shortest_distance_across_A": "The shortest distance between an atom of the substrate and one of the film.", "interface_dipole_eV": "How far joining raises the film's levels against the substrate's, from where a common vacuum level puts them."}, "search": ["the learned potential PET-MAD, with D3's dispersion, relaxed 32 placings, and has a work of separation of 3.12 J/m² for this one, against its own bare slabs", "Ga₂Te₅ ends, before relaxing and in one cell of its face, in Te, Ga at 0.4 Å, Te at 0.8 Å, Te at 1.7 Å", "NbP ends, before relaxing and in one cell of its face, in Nb, P at 0.9 Å, Nb at 2.8 Å"], "other_endings": [], "bonding": "shortest distance across 2.75 Å (Nb–Ga, the film's atom first); contacts within 1.17 times their covalent radii and 0.7 Å of both atoms' shortest: Nb–Ga 4.7 per nm² at 2.75–3.01 Å, Nb–Te 21.3 per nm² at 2.81–3.03 Å", "structure": {"cell_A": [[6.626, 0.0, 0.0], [-3.073, 12.766, 0.0], [0.0, 0.0, 53.76]], "symbols": "Te Ga Te Te Te Ga Te Te Ga Te Te Te Ga Te Te Ga Te Te Te Ga Te Te Ga Te Te Te Ga Te Te Ga Te Te Te Ga Te Te Ga Te Te Te Ga Te Te Ga Te Te Te Ga Te Te Ga Te Te Te Ga Te Te Ga Te Te Te Ga Te Te Ga Te Te Te Ga Te P Nb P Nb P Nb P Nb P Nb P Nb P Nb P Nb P Nb P Nb P Nb P Nb P Nb P Nb P Nb P Nb P Nb P Nb P Nb P Nb P Nb P Nb P Nb P Nb P Nb P Nb P Nb P Nb P Nb P Nb P Nb P Nb P Nb P Nb P Nb P Nb P Nb P Nb P Nb P Nb", "substrate_atoms": 70, "positions_from_the_learned_potential_A": [[3.45, 4.49, 7.38], [2.31, 2.76, 8.82], [-0.08, 1.8, 8.37], [-0.99, 4.57, 9.18], [3.33, 0.95, 10.41], [0.71, 0.62, 10.63], [1.69, 4.56, 11.04], [-0.24, 1.68, 12.88], [0.72, 5.58, 13.29], [4.73, 5.31, 13.63], [2.26, 1.71, 14.59], [1.55, 4.5, 15.56], [5.57, 4.23, 15.9], [4.75, 1.75, 16.31], [4.61, 5.36, 18.09], [3.79, 2.88, 18.5], [1.18, 2.61, 18.84], [0.48, 5.4, 19.81], [4.63, 1.8, 20.77], [2.02, 1.53, 21.11], [2.98, 5.43, 21.53], [1.05, 2.67, 23.3], [0.24, 0.18, 23.72], [-0.6, 6.29, 24.05], [3.55, 2.7, 25.02], [2.85, 5.49, 25.99], [0.24, 5.22, 26.32], [-0.57, 2.73, 26.74], [-0.77, 6.37, 28.46], [4.68, 4.09, 28.68], [2.27, 3.19, 28.96], [0.04, 0.87, 31.43], [5.04, 4.05, 31.83], [1.79, 3.43, 31.59], [3.36, 0.83, 31.51], [-1.4, 10.87, 7.38], [4.09, 9.14, 8.82], [1.7, 8.18, 8.37], [0.78, 10.95, 9.18], [-1.52, 7.33, 10.41], [2.49, 7.0, 10.63], [3.46, 10.94, 11.04], [1.53, 8.06, 12.88], [2.5, 11.96, 13.29], [-0.12, 11.69, 13.63], [4.03, 8.1, 14.59], [3.33, 10.89, 15.56], [0.72, 10.61, 15.9], [-0.1, 8.13, 16.31], [-0.24, 11.75, 18.09], [-1.06, 9.26, 18.5], [2.96, 8.99, 18.84], [2.26, 11.78, 19.81], [-0.22, 8.19, 20.77], [3.79, 7.91, 21.11], [-1.87, 11.81, 21.53], [2.83, 9.05, 23.3], [2.02, 6.57, 23.72], [1.18, 12.68, 24.05], [-1.3, 9.08, 25.02], [-2.0, 11.87, 25.99], [2.02, 11.6, 26.32], [1.2, 9.12, 26.74], [4.53, 0.05, 28.47], [0.51, 10.49, 28.92], [-1.95, 10.28, 29.53], [1.74, 6.14, 31.47], [1.78, 10.24, 31.84], [-1.51, 10.73, 32.06], [-1.55, 7.62, 31.84], [1.67, 0.96, 46.38], [3.35, 2.56, 45.42], [-1.44, 12.13, 43.49], [3.32, 0.96, 42.48], [3.53, 12.13, 40.57], [1.66, 0.96, 39.57], [0.01, 0.98, 37.66], [1.69, 2.57, 36.62], [1.66, 0.94, 34.67], [3.37, 2.59, 33.72], [4.98, 0.96, 46.38], [0.04, 2.56, 45.42], [1.87, 12.13, 43.49], [0.01, 0.96, 42.48], [0.21, 12.13, 40.57], [4.97, 0.96, 39.57], [3.31, 0.98, 37.66], [5.0, 2.55, 36.67], [4.97, 0.96, 34.7], [0.03, 2.59, 33.7], [1.73, 4.15, 46.38], [3.41, 5.75, 45.42], [1.69, 2.56, 43.49], [3.38, 4.15, 42.48], [0.03, 2.56, 40.57], [1.72, 4.15, 39.57], [0.07, 4.14, 37.66], [1.75, 5.74, 36.63], [1.72, 4.18, 34.66], [3.48, 5.79, 33.69], [5.04, 4.15, 46.38], [0.1, 5.75, 45.42], [5.01, 2.56, 43.49], [0.07, 4.15, 42.48], [3.35, 2.56, 40.57], [5.03, 4.15, 39.57], [3.36, 4.14, 37.66], [5.06, 5.73, 36.72], [5.03, 4.17, 34.8], [-0.0, 5.79, 33.68], [1.79, 7.34, 46.38], [3.47, 8.94, 45.42], [1.75, 5.75, 43.49], [3.44, 7.35, 42.48], [0.09, 5.75, 40.57], [1.78, 7.35, 39.57], [0.13, 7.32, 37.68], [1.81, 8.92, 36.7], [1.77, 7.35, 34.7], [3.49, 8.96, 33.85], [-1.53, 7.34, 46.38], [0.16, 8.94, 45.42], [5.07, 5.75, 43.49], [0.13, 7.35, 42.48], [3.41, 5.75, 40.57], [-1.53, 7.35, 39.57], [3.42, 7.32, 37.68], [-1.51, 8.94, 36.73], [-1.55, 7.33, 34.84], [0.1, 8.96, 33.83], [1.85, 10.54, 46.38], [3.53, 12.13, 45.42], [1.81, 8.94, 43.49], [3.5, 10.54, 42.48], [0.15, 8.94, 40.57], [1.84, 10.54, 39.57], [0.18, 10.55, 37.67], [1.87, 12.16, 36.69], [1.83, 10.52, 34.86], [3.49, 12.06, 33.76], [-1.47, 10.54, 46.38], [0.22, 12.13, 45.42], [-1.5, 8.94, 43.49], [0.19, 10.54, 42.48], [3.47, 8.94, 40.57], [-1.47, 10.54, 39.57], [3.49, 10.55, 37.68], [-1.44, 12.15, 36.68], [-1.5, 10.53, 34.83], [0.23, 12.03, 33.77]], "relaxed_positions_A": [[3.45, 4.49, 7.38], [2.31, 2.76, 8.82], [-0.08, 1.8, 8.37], [-0.99, 4.57, 9.18], [3.33, 0.95, 10.41], [0.71, 0.62, 10.63], [1.69, 4.56, 11.04], [-0.24, 1.68, 12.88], [0.72, 5.58, 13.29], [4.73, 5.31, 13.63], [2.26, 1.71, 14.59], [1.55, 4.5, 15.56], [5.57, 4.23, 15.9], [4.75, 1.75, 16.31], [4.61, 5.36, 18.09], [3.79, 2.88, 18.5], [1.18, 2.61, 18.84], [0.48, 5.4, 19.81], [4.63, 1.8, 20.77], [2.02, 1.53, 21.11], [2.98, 5.43, 21.53], [1.05, 2.67, 23.3], [0.24, 0.18, 23.72], [-0.6, 6.29, 24.05], [3.55, 2.7, 25.02], [2.85, 5.49, 25.99], [0.24, 5.22, 26.32], [-0.57, 2.73, 26.74], [-0.73, 6.33, 28.51], [4.61, 4.13, 28.52], [2.27, 3.2, 29.05], [-0.04, 0.93, 31.51], [5.04, 4.03, 31.96], [1.86, 3.49, 31.68], [3.38, 0.82, 31.59], [-1.4, 10.87, 7.38], [4.09, 9.14, 8.82], [1.7, 8.18, 8.37], [0.78, 10.95, 9.18], [-1.52, 7.33, 10.41], [2.49, 7.0, 10.63], [3.46, 10.94, 11.04], [1.53, 8.06, 12.88], [2.5, 11.96, 13.29], [-0.12, 11.69, 13.63], [4.03, 8.1, 14.59], [3.33, 10.89, 15.56], [0.72, 10.61, 15.9], [-0.1, 8.13, 16.31], [-0.24, 11.75, 18.09], [-1.06, 9.26, 18.5], [2.96, 8.99, 18.84], [2.26, 11.78, 19.81], [-0.22, 8.19, 20.77], [3.79, 7.91, 21.11], [-1.87, 11.81, 21.53], [2.83, 9.05, 23.3], [2.02, 6.57, 23.72], [1.18, 12.68, 24.05], [-1.3, 9.08, 25.02], [-2.0, 11.87, 25.99], [2.02, 11.6, 26.32], [1.2, 9.12, 26.74], [4.44, 0.04, 28.46], [0.1, 10.64, 28.51], [-2.09, 10.2, 29.63], [1.72, 6.14, 31.62], [1.81, 10.33, 32.08], [-1.49, 11.46, 31.8], [-1.56, 7.67, 32.05], [1.65, 0.95, 46.59], [3.34, 2.55, 45.63], [-1.46, 12.12, 43.7], [3.3, 0.95, 42.69], [3.51, 12.13, 40.77], [1.64, 0.95, 39.78], [-0.0, 0.98, 37.86], [1.67, 2.56, 36.79], [1.65, 0.94, 34.83], [3.36, 2.58, 33.86], [4.96, 0.95, 46.59], [0.02, 2.55, 45.63], [1.86, 12.12, 43.7], [-0.01, 0.95, 42.69], [0.2, 12.13, 40.77], [4.96, 0.95, 39.78], [3.29, 0.98, 37.85], [4.99, 2.54, 36.85], [4.96, 0.95, 34.87], [-0.0, 2.58, 33.86], [1.71, 4.14, 46.59], [3.4, 5.74, 45.63], [1.68, 2.55, 43.7], [3.36, 4.15, 42.69], [0.02, 2.55, 40.77], [1.7, 4.15, 39.78], [0.06, 4.12, 37.86], [1.73, 5.72, 36.83], [1.7, 4.16, 34.82], [3.49, 5.8, 33.84], [5.02, 4.14, 46.59], [0.08, 5.74, 45.63], [4.99, 2.55, 43.7], [0.05, 4.15, 42.69], [3.33, 2.55, 40.77], [5.02, 4.15, 39.78], [3.35, 4.12, 37.86], [5.05, 5.72, 36.93], [5.01, 4.17, 34.96], [-0.02, 5.78, 33.84], [1.77, 7.33, 46.59], [3.46, 8.93, 45.63], [1.74, 5.74, 43.7], [3.42, 7.34, 42.69], [0.08, 5.74, 40.77], [1.76, 7.34, 39.78], [0.11, 7.32, 37.88], [1.79, 8.92, 36.91], [1.76, 7.35, 34.93], [3.46, 8.94, 34.06], [-1.54, 7.33, 46.59], [0.14, 8.93, 45.63], [5.05, 5.74, 43.7], [0.11, 7.34, 42.69], [3.39, 5.74, 40.77], [-1.55, 7.34, 39.78], [3.41, 7.32, 37.88], [-1.52, 8.94, 36.92], [-1.54, 7.32, 35.03], [0.11, 8.94, 34.02], [1.83, 10.53, 46.59], [3.52, 12.12, 45.63], [1.8, 8.93, 43.7], [3.48, 10.53, 42.69], [0.14, 8.93, 40.77], [1.82, 10.53, 39.78], [0.16, 10.55, 37.88], [1.85, 12.15, 36.88], [1.82, 10.52, 35.05], [3.46, 12.05, 33.91], [-1.48, 10.53, 46.59], [0.2, 12.12, 45.63], [-1.52, 8.93, 43.7], [0.17, 10.53, 42.69], [3.45, 8.93, 40.77], [-1.49, 10.53, 39.78], [3.48, 10.55, 37.88], [-1.46, 12.15, 36.85], [-1.5, 10.53, 34.98], [0.23, 12.04, 33.94]], "largest_force_eV_per_A": 0.029}, "notes_on_the_results": {"warnings": ["The joined cell has rearranged, moving an atom of Ga in Ga₂Te₅ by 2.6 Å, and another search could end elsewhere.", "The crystals have begun to react or mix, and the values include that. These atoms have lost at least half of their shortest bonds to their own crystal, and are bonded to the other: 3 Te of Ga₂Te₅ (from Ga to Nb).", "Alone, the slab of NbP has rearranged, moving an atom of Nb by 2.0 Å. Its bare levels are that slab's, and the work is measured against it.", "The new slab is one more start, and not a search of the face's reconstructions, and the second joined cell is one more placing. A lower joined cell would have a higher work, and could have another line-up and dipole. The comparison with measurements had each search's own bare slabs and joined cell, so it doesn't test a work that is found this way.", "The comparison with measurements had no search of the whole zone, and took every spin–orbit shift from r²SCAN, so it doesn't test how the edges of Ga₂Te₅ are found here."]}, "run_times": ["structure search with the learned potential PET-MAD and D3 (150 atoms): 184 s on 16 vCPUs (AMD EPYC).", "r²SCAN+rVV10 potentials and edges of a bulk crystal in our DFT code (7 atoms): 7 s on 16 vCPUs (Intel Xeon).", "HSE06 band edges of a bulk crystal in our DFT code (7 atoms): 8 s on 16 vCPUs (AMD EPYC).", "r²SCAN+rVV10 relaxation of a slab in our DFT code, 3 runs (70 to 150 atoms): 83 to 1,292 s each on 16 vCPUs (AMD EPYC, Intel Xeon).", "r²SCAN+rVV10 single point of a slab in our DFT code (150 atoms): 417 s on 60 vCPUs (Intel Xeon).", "r²SCAN+rVV10 single point of a slab in our DFT code, 2 runs (70 to 80 atoms): 114 to 167 s each on 16 vCPUs (AMD EPYC, Intel Xeon).", "r²SCAN+rVV10 single point of a slab in our DFT code, 2 runs (150 atoms): 243 to 285 s each on 32 vCPUs (AMD EPYC).", "r²SCAN+rVV10 single point of a slab in our DFT code, 3 runs (70 to 80 atoms): 57 to 132 s each on 16 vCPUs (AMD EPYC, Intel Xeon).", "potentials and band edges of a bulk crystal in our DFT code, in r²SCAN+rVV10 (7 atoms): 4 s on 16 vCPUs (AMD EPYC).", "r²SCAN+rVV10 relaxation of a slab in our DFT code (80 atoms): 96 s on 16 vCPUs (AMD EPYC).", "search of a film's placings with the learned potential PET-MAD and D3 (150 atoms): 88 s on 16 vCPUs (AMD EPYC).", "r²SCAN+rVV10 relaxation of a slab in our DFT code (150 atoms): 352 s on 32 vCPUs (AMD EPYC).", "HSE06 band edges of Ga₂Te₅, at listed points and over the zone, in our DFT code (7 atoms): 18 s on 16 vCPUs (Intel Xeon).", "HSE06 band edges of Ga₂Te₅ over the zone, without and with spin–orbit coupling, each started from r²SCAN, in our DFT code (7 atoms): 91 s on 16 vCPUs (Intel Xeon)."]}